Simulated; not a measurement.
{"title": "Cu dissolved in Ti₂AlC", "series": ["Cu in conducting carbides, between the sites", "Cu in conducting carbides, on a metal's site", "Cu in conducting carbides, on a non-metal's site", "Guests in Ti₂AlC, between the sites", "Guests in Ti₂AlC, on the Al site", "Guests in Ti₂AlC, on the C site", "Guests in Ti₂AlC, on the Ti site"], "method": "Plane-wave PAW DFT in our DFT code, in a neutral periodic cell of the ideal crystal, of fixed size, at 0 K, with no zero-point energy or spin–orbit coupling. The learned potential PET-OMat-S 1.0 proposed starting structures, and gives none of the values. r²SCAN relaxed them with quicker settings: a 2×2×2 k-mesh, a smearing of 0.2 eV, coarser grids, larger cores for a host's late metals, and plane waves that fade out around 390 eV. r²SCAN's energies are single points at those structures, on a 6×6×5 mesh (interpolated from a coarser one) with that cutoff at 450 eV and a search for lower electronic and magnetic states, and are extrapolated from a smearing of 0.1 eV to none. PBEsol, RPBE and optB86b-vdW gave single points on the coarse mesh, with spin only where r²SCAN has moments and with those structures stretched to each one's own lattice, and take r²SCAN's correction for the mesh.", "definitions": "A solution energy is that of putting one guest atom in the crystal, and is positive where that costs energy. The guest comes from face-centred cubic Cu. A removed host atom joins its own pure element (hexagonal close-packed Ti; face-centred cubic Al; diamond), so energies for different sites aren't for one equilibrium. A relaxation volume is by how much the defect would swell the crystal at a fixed shape (which the bulk modulus also assumes), from the cell's pressure. The strain energy is roughly what that swelling would take off the solution energy, and hasn't been taken off.", "known_errors": "These solution energies haven't been checked against measurements. In tests, a final mesh 1.6 times as dense moved 9 solution energies by 0.03 eV on average (0.9% of their size, and 0.06 eV at most). Cells of twice the size moved 15 solution energies by 0.05 eV on average (1.4% of their size, and 0.19 eV at most). VASP in our DFT code's place moved 9 solution energies by 0.01 eV on average (0.3% of their size, and 0.03 eV at most).", "host": {"name": "Ti₂AlC", "structure": "layered MAX phase", "space_group": "P6_3/mmc (194)", "r²SCAN lattice constants, Å": [3.055, 3.055, 13.717], "r²SCAN bulk modulus, GPa": 147, "supercell": "128 sites, at least 12.22 Å from their images", "formation energy, eV per atom": {"r²SCAN": -0.83, "PBEsol": -0.77, "RPBE": -0.74, "optB86b-vdW": -0.77}, "r²SCAN mean Bader charges, e": {"Ti": 1.45, "Al": -0.82, "C": -2.07}}, "sites": {"on the Ti site": {"solution energy, eV": {"against pure Ti": {"r²SCAN": 3.35, "PBEsol": 3.29, "RPBE": 3.13, "optB86b-vdW": 3.23}}, "agreement": "r²SCAN, PBEsol, RPBE and optB86b-vdW put it from 3.13 to 3.35 eV, a spread of 7% of r²SCAN's value.", "in r²SCAN": {"guest's nearest atoms' distances, Å": {"C": [2.17, 2.17, 2.17]}, "guest's Bader charge, e": 0.04, "guest's Bader volume, Å³": 13.8, "guest's moment, μB": 0.0, "relaxation volume, Å³": -3.4, "those distances in the perfect crystal, Å": {"C": [2.1, 2.1, 2.1]}, "guest's distance from the site, Å": 0.04, "largest move of a host atom, Å": 0.05, "strain energy of the fixed cell, eV": 0.0, "atoms around the guest (x y z from it, Å)": "C -1.56 -0.90 1.22; C 1.56 -0.90 1.22; C 0.00 1.80 1.22; Al -1.51 0.87 -2.24; Al 1.51 0.87 -2.24; Al 0.00 -1.76 -2.24; Ti -1.50 0.87 2.31; Ti 0.00 -1.74 2.31; Ti 1.50 0.87 2.31; Ti -1.51 2.64 0.04; Ti 1.51 2.64 0.04; Ti -1.53 -2.63 0.04; Ti 1.53 -2.63 0.04; Ti -3.04 -0.01 0.04; Ti 3.04 -0.01 0.04"}}, "on the Al site": {"solution energy, eV": {"against pure Al": {"r²SCAN": 1.52, "PBEsol": 1.5, "RPBE": 1.33, "optB86b-vdW": 1.45}}, "agreement": "r²SCAN, PBEsol, RPBE and optB86b-vdW put it from 1.33 to 1.52 eV, a spread of 12% of r²SCAN's value.", "in r²SCAN": {"guest's nearest atoms' distances, Å": {"Ti": [2.87, 2.87, 2.87, 2.87, 2.88, 2.88], "Al": [2.98, 2.98, 2.98, 2.98, 2.99, 2.99]}, "guest's Bader charge, e": -1.12, "guest's Bader volume, Å³": 20.9, "guest's moment, μB": 0.0, "relaxation volume, Å³": -1.7, "those distances in the perfect crystal, Å": {"Ti": [2.89, 2.89, 2.89, 2.89, 2.89, 2.89], "Al": [3.05, 3.05, 3.05, 3.05, 3.05, 3.05]}, "guest's distance from the site, Å": 0.01, "largest move of a host atom, Å": 0.08, "strain energy of the fixed cell, eV": 0.0, "atoms around the guest (x y z from it, Å)": "Ti -1.51 -0.86 -2.28; Ti 1.51 -0.86 -2.28; Ti -1.51 -0.86 2.29; Ti 1.51 -0.86 2.29; Ti 0.00 1.76 -2.28; Ti 0.00 1.76 2.28; Al -1.48 -2.59 0.00; Al -2.98 0.02 0.00; Al 1.48 -2.59 0.00; Al 2.98 0.02 0.00; Al 1.51 2.59 0.00; Al -1.50 2.59 0.00"}}, "on the C site": {"solution energy, eV": {"against pure C": {"r²SCAN": 5.95, "PBEsol": 5.68, "RPBE": 5.53, "optB86b-vdW": 5.6}}, "agreement": "r²SCAN, PBEsol, RPBE and optB86b-vdW put it from 5.53 to 5.95 eV, a spread of 7% of r²SCAN's value.", "in r²SCAN": {"guest's nearest atoms' distances, Å": {"Ti": [2.33, 2.33, 2.33, 2.33, 2.33, 2.33]}, "guest's Bader charge, e": -1.34, "guest's Bader volume, Å³": 17.1, "guest's moment, μB": 0.0, "relaxation volume, Å³": 13.4, "those distances in the perfect crystal, Å": {"Ti": [2.1, 2.1, 2.1, 2.1, 2.1, 2.1]}, "guest's distance from the site, Å": 0.01, "largest move of a host atom, Å": 0.23, "strain energy of the fixed cell, eV": 0.05, "atoms around the guest (x y z from it, Å)": "Ti 0.00 -1.96 -1.25; Ti 0.00 1.96 1.26; Ti 1.70 0.98 -1.25; Ti -1.70 0.98 -1.25; Ti 1.70 -0.98 1.26; Ti -1.70 -0.98 1.26; C 1.54 2.66 0.01; C 1.54 -2.66 0.01; C -1.54 -2.66 0.01; C -1.54 2.66 0.00; C 3.07 0.00 0.01; C -3.08 0.00 0.01"}}, "added, as an interstitial": {"solution energy, eV": {"r²SCAN": 0.25, "PBEsol": 0.31, "RPBE": 0.35, "optB86b-vdW": 0.3}, "agreement": "r²SCAN, PBEsol, RPBE and optB86b-vdW put it from 0.25 to 0.35 eV, a spread of 40% of r²SCAN's value.", "in r²SCAN": {"form": "The guest lies off the sites, 1.76 Å from the nearest.", "guest's nearest atoms' distances, Å": {"Al": [2.23, 2.23, 2.23], "Ti": [2.85, 2.85, 2.85, 2.85, 2.85, 2.85]}, "guest's Bader charge, e": -2.4, "guest's Bader volume, Å³": 23.2, "guest's moment, μB": 0.0, "relaxation volume, Å³": 8.1, "atoms around the guest (x y z from it, Å)": "Al 0.00 -2.23 0.00; Al -1.92 1.14 0.00; Al 1.92 1.13 0.00; Ti -1.52 -0.88 -2.24; Ti 1.52 -0.88 -2.24; Ti -1.52 -0.88 2.24; Ti 1.52 -0.88 2.24; Ti 0.00 1.76 -2.24; Ti 0.00 1.76 2.24; C 0.00 0.00 -3.40; C 0.00 0.00 3.40", "strain energy of the fixed cell, eV": 0.02}}}, "run_times": ["r²SCAN relaxation of the perfect supercell, in our DFT code (128 atoms): 74 s on 16 vCPUs (AMD EPYC).", "r²SCAN single points at the full cutoff, on the fine mesh with a search for lower electronic states, and on the coarse mesh, in our DFT code, 7 runs (128 to 129 atoms): 404 to 730 s each on 32 vCPUs (AMD EPYC, Intel Xeon).", "single points in PBEsol, RPBE, optB86b-vdW, in our DFT code, 5 runs (128 to 129 atoms): 131 to 707 s each on 8 vCPUs (AMD EPYC, Intel Xeon).", "relaxations of a reference crystal or molecule in each functional, in our DFT code, 10 runs (1 to 8 atoms): 5 to 40 s each on 8 vCPUs (AMD EPYC).", "a search for single sites' forms with the learned potential PET-OMat-S 1.0, which only proposes structures, 3 runs (128 atoms): 60 to 80 s each on 4 vCPUs (AMD EPYC, Intel Xeon).", "r²SCAN relaxations of one site, in our DFT code, 3 runs (128 atoms): 95 to 119 s each on 8 vCPUs (AMD EPYC).", "a search for forms and paths with the learned potential PET-OMat-S 1.0, which only proposes structures (129 atoms): 595 s on 8 vCPUs (AMD EPYC).", "a stretch of the search for the lowest path, which is many r²SCAN relaxations and elastic bands, in our DFT code, 3 runs (129 atoms): 3 to 3,823 s each on 16 vCPUs (AMD EPYC).", "single points in HSE06, in our DFT code (129 atoms): 50 s on one H200."]}